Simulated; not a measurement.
{"material": "Fm-3m ScSb(100) on P2₁/c HfO₂(10-1)", "family": "metals on semiconductors and insulators", "design": {"substrate": "HfO2", "film": "ScSb", "fit": 1}, "method": "One abrupt interface between two stoichiometric slabs in vacuum, at 0 K, with the film strained to the substrate. Indices are on the axes of each space group's standard setting. Each crystal was relaxed beforehand in r²SCAN+rVV10 in VASP. The learned potential PET-MAD ranked its faces and endings, and with D3 chose the arrangement, and but for magnetic metals and some other magnets set the film's thinning and inner displacements and each slab's far face, which DFT holds as they are. r²SCAN+rVV10 in our DFT code (PAW, 480 eV, dipole correction) relaxed up to 6 Å on each side of the interface, and the same atoms of each slab alone, for up to three pairs of endings. The values are those of the pair with the highest work of separation less the cost of its two cuts, which is the potential's less what the bare slabs gain in DFT. Band edges are those of the unstrained bulk crystals in HSE06, plus any spin–orbit shift from r²SCAN in VASP, lined up by the atoms' potentials in each slab's middle, and followed to the interface along any field there.", "check_against_measurements": {"summary": "The barriers were compared with published measurements on 249 pairs, whatever face was measured and with a pair's two barriers related by its measured gap, and were 0.45 eV off for electrons and 0.53 for holes (root mean square), with the largest misses on wide gaps. Their differences between two substrates under one metal beat predicting none, though for electrons only narrowly without the gaps of over 5 eV, but those between two metals on one substrate didn't: they were 0.44 eV off against 0.38, though 70% of those measured at 0.2 eV or more had the right sign. The works were compared with those of 62 pairs, mostly from liquid drops on ceramics or glass and then raised by 28% (the median by which the solid metals' calculated surface energies exceed their liquids' measured surface tensions), and were 0.76 J/m² too high on average, most of all on nitrides, SiC and diamond, and their differences were worse than predicting none (1.04 against 0.54 J/m²). The dipole is unchecked. Where two metals' barriers were calculated to differ by 0.65 eV or more, the measured difference was typically a third of that, so a ranking of metals is the calculation's, and may not hold in real contacts. The 25 electron barriers that were calculated at 0.6 eV or less, with 1.5 eV or more for holes, were 0.5 eV too low on average. About a fifth of the library was added after this comparison: most of its magnets, ordered alloys and semimetals, every crystal of over 24 atoms, and those with Pr, Nd or a noble gas. Eleven electron barriers with those metals, seven of them Cr's, were then 0.77 eV off, or 0.43 without Cr on BN, which was 2.2 eV too low. Three more were stopped unfinished.", "properties": {"electron barrier": {"bar": "missed, with an error in a change of substrate of 0.63 eV, against a bar of 0.40 and 1.31 for predicting no change", "least_change_taken_as_resolved": "0.65 eV"}, "hole barrier": {"bar": "missed, with an error in a change of substrate of 0.80 eV, against a bar of 0.40 and 1.71 for predicting no change", "least_change_taken_as_resolved": "0.8 eV"}}, "failed": {"a barrier's change between two metals on one substrate": "an error of 0.44 eV, against a bar of 0.40 and 0.38 for predicting no change", "work of separation": "an error in a change of 1.04 J/m², against a bar of 0.45 and 0.54 for predicting no change"}}, "known_limit": "Against measurements of liquid metals on crystals with a gap, this method's works of separation did worse than predicting no change. They are those of ideal, clean faces, and can be many times the measured ones, above all on diamond, SiC and nitrides.", "warnings": ["Nothing tests how far the two crystals would react in time, or whether this interface could be grown. Other faces, endings or oxygen contents can give very different values."], "caution": "Some of these results are doubtful; see the notes after them.", "substrate": {"formula": "HfO2", "space_group": "P2_1/c", "lattice_lengths_A": [5.093, 5.17, 5.267], "face": "(10-1)", "cells_in_the_ending": 1, "outer_planes_before_relaxing": "O, HfO at 0.7 Å, HfO at 1.1 Å, O₂ at 1.9 Å (the cut goes through a plane of O₂, and leaves it partly filled, with O)", "on_the_relaxed_bare_face": "each element's outermost atom lies at a depth of 0.0 Å for O and 1.0 Å for Hf", "hse06_gap_eV": 5.67, "r2scan_rvv10_gap_without_spin_orbit_coupling_eV": 4.57, "spin_orbit_coupling_included": true, "bare_ionisation_energy_eV": 7.58, "bare_electron_affinity_eV": 1.91}, "film": {"formula": "ScSb", "space_group": "Fm-3m", "lattice_lengths_A": [5.872, 5.872, 5.872], "face": "(100)", "cells_in_the_ending": 1, "outer_planes_before_relaxing": "ScSb, ScSb at 2.9 Å", "on_the_relaxed_bare_face": "each element's outermost atom lies at a depth of 0.0 Å for Sb and 0.3 Å for Sc", "note": "The lattice lengths are the unstrained crystal's, and the bare levels the strained film's.", "bare_work_function_eV": 4.32}, "fit": "6 cells of ScSb(100) on 3 of HfO₂(10-1), with [011] along [111], in 103.9 Å² and 228 atoms; the film is strained by +4.7% and −4.0% in the plane and +0.1% along its normal", "values": {"electron_barrier_eV": 1.84, "hole_barrier_eV": 3.83, "work_of_separation_J_per_m2": 1.12, "shortest_distance_across_A": 1.86, "interface_dipole_eV": 0.57}, "standard_errors": {}, "definitions": {"electron_barrier_eV": "The substrate's conduction edge less the Fermi level.", "hole_barrier_eV": "The Fermi level less the substrate's valence edge.", "work_of_separation_J_per_m2": "The energy to part the interface into two relaxed slabs, with the film still strained.", "shortest_distance_across_A": "The shortest distance between an atom of the substrate and one of the film.", "interface_dipole_eV": "How far joining raises the film's levels against the substrate's, from where a common vacuum level puts them."}, "search": ["the learned potential PET-MAD, with D3's dispersion, relaxed 32 placings, and has a work of separation of 1.16 J/m² for this one", "HfO₂ ends, before relaxing and in one cell of its face, in O, HfO at 0.7 Å, HfO at 1.1 Å, O₂ at 1.9 Å (the cut goes through a plane of O₂, and leaves it partly filled, with O)", "ScSb ends, before relaxing and in one cell of its face, in ScSb, ScSb at 2.9 Å"], "other_endings": [], "bonding": "shortest distance across 1.86 Å (Sc–O, the film's atom first); contacts within 1.17 times their covalent radii and 0.7 Å of both atoms' shortest: Sc–O 2.9 per nm² at 1.86–2.01 Å, Sb–Hf 2.9 per nm² at 2.98–3.16 Å, Sc–Hf 1.0 per nm² at 4.01 Å", "structure": {"cell_A": [[5.17, 6.701, 0.0], [-10.341, 6.701, 0.0], [0.0, 0.0, 44.8]], "symbols": "O Hf O O Hf O O Hf O O Hf O O Hf O O Hf O O Hf O O Hf O O Hf O O Hf O O Hf O O Hf O O Hf O O Hf O O Hf O O Hf O O Hf O O Hf O O Hf O O Hf O O Hf O O Hf O O Hf O O Hf O O Hf O O Hf O O Hf O O Hf O O Hf O O Hf O O Hf O O Hf O O Hf O O Hf O O Hf O O Hf O O Hf O O Hf O O Hf O O Hf O O Hf O O Hf O O Hf O O Hf O O Hf O O Hf O O Hf O O Hf O O Hf O O Hf O O Hf O O Hf O O Hf O O Hf O O Hf O O Hf O O Hf O O Hf O O Hf O O Hf O Sc Sb Sc Sb Sc Sb Sc Sb Sc Sb Sc Sb Sc Sb Sc Sb Sc Sb Sc Sb Sc Sb Sc Sb Sc Sb Sc Sb Sc Sb Sc Sb Sc Sb Sc Sb Sc Sb Sc Sb Sc Sb Sc Sb Sc Sb Sc Sb", "substrate_atoms": 180, "positions_from_the_learned_potential_A": [[-5.58, 5.87, 6.93], [-0.17, 7.64, 7.87], [-1.22, 9.59, 7.84], [-3.94, 9.25, 8.05], [-5.08, 11.1, 8.25], [-9.37, 6.37, 8.89], [-1.67, 7.42, 9.1], [-2.43, 9.39, 9.54], [-6.49, 4.68, 9.74], [-3.84, 10.91, 10.08], [-7.96, 6.15, 10.29], [-3.46, 8.09, 10.82], [-0.88, 9.22, 11.01], [-5.39, 4.4, 11.66], [-6.41, 6.39, 11.81], [-9.09, 5.92, 12.08], [-4.96, 7.92, 12.18], [-4.32, 9.84, 12.85], [-1.74, 10.94, 13.01], [-7.54, 6.17, 13.65], [-1.33, 8.15, 13.79], [-3.84, 7.67, 14.05], [-2.8, 9.64, 14.19], [-3.43, 11.58, 14.82], [-6.02, 5.98, 14.99], [-0.21, 7.91, 15.62], [-1.25, 9.89, 15.76], [-3.92, 9.41, 16.02], [-4.96, 11.38, 16.16], [-9.49, 6.62, 16.8], [-1.74, 7.72, 16.96], [-2.37, 9.66, 17.59], [-6.5, 4.93, 17.73], [-3.84, 11.15, 18.0], [-7.97, 6.43, 18.14], [-3.43, 8.36, 18.77], [-0.85, 9.46, 18.93], [-5.38, 4.7, 19.57], [-6.42, 6.67, 19.71], [-9.09, 6.19, 19.97], [-4.96, 8.17, 20.11], [-4.32, 10.11, 20.75], [-6.91, 4.5, 20.91], [-7.55, 6.43, 21.54], [-1.35, 8.4, 21.69], [-3.87, 7.92, 21.97], [-2.81, 9.91, 22.08], [-3.45, 11.81, 22.71], [-6.17, 6.25, 23.06], [-0.23, 8.17, 23.52], [-1.27, 10.08, 23.7], [-3.87, 9.61, 23.99], [-4.93, 11.7, 24.11], [-4.28, 6.86, 24.65], [-1.61, 7.95, 25.06], [-2.49, 9.83, 25.51], [-6.47, 4.91, 25.76], [-3.78, 11.41, 25.8], [-7.75, 6.45, 25.9], [-3.46, 8.4, 26.77], [-5.58, 12.57, 6.93], [-5.34, 7.64, 7.87], [-6.39, 9.59, 7.84], [1.23, 2.55, 8.05], [0.09, 4.4, 8.25], [0.97, 6.37, 8.89], [-6.84, 7.42, 9.1], [-7.6, 9.39, 9.54], [-6.49, 11.38, 9.74], [1.33, 4.21, 10.08], [2.38, 6.15, 10.29], [-8.63, 8.09, 10.82], [-6.05, 9.22, 11.01], [-5.39, 11.1, 11.66], [3.93, 6.39, 11.81], [1.25, 5.92, 12.08], [0.21, 1.22, 12.18], [0.85, 3.14, 12.85], [-6.91, 10.94, 13.01], [2.8, 6.17, 13.65], [-6.5, 8.15, 13.79], [-9.01, 7.67, 14.05], [-7.97, 9.64, 14.19], [1.74, 4.88, 14.82], [4.32, 5.98, 14.99], [-5.38, 7.91, 15.62], [-6.42, 9.89, 15.76], [1.25, 2.71, 16.02], [0.21, 4.68, 16.16], [0.85, 6.62, 16.8], [-6.91, 7.72, 16.96], [-7.54, 9.66, 17.59], [-6.5, 11.63, 17.73], [1.33, 4.45, 18.0], [2.37, 6.43, 18.14], [-8.6, 8.36, 18.77], [-6.02, 9.46, 18.93], [-5.38, 11.4, 19.57], [3.92, 6.67, 19.71], [1.25, 6.19, 19.97], [0.21, 1.47, 20.11], [0.85, 3.4, 20.75], [3.43, 4.5, 20.91], [2.81, 6.44, 21.55], [-6.5, 8.39, 21.71], [-9.0, 7.94, 21.96], [2.36, 3.23, 22.07], [1.74, 5.14, 22.75], [4.34, 6.3, 22.92], [-5.42, 8.16, 23.55], [-6.34, 10.15, 23.62], [1.29, 2.98, 23.98], [0.21, 4.98, 24.16], [-9.34, 6.94, 24.73], [-6.85, 8.06, 25.08], [-7.5, 10.19, 25.39], [3.84, 5.31, 25.47], [1.39, 4.82, 25.85], [2.42, 6.7, 25.99], [-7.04, 9.81, 27.2], [-0.41, 5.87, 6.93], [-0.17, 0.94, 7.87], [-1.22, 2.89, 7.84], [1.23, 9.25, 8.05], [-5.08, 4.4, 8.25], [-4.2, 6.37, 8.89], [3.5, 7.42, 9.1], [-2.43, 2.69, 9.54], [-1.32, 4.68, 9.74], [-3.84, 4.21, 10.08], [-2.79, 6.15, 10.29], [1.71, 8.09, 10.82], [-0.88, 2.51, 11.01], [-0.22, 4.4, 11.66], [-1.24, 6.39, 11.81], [-3.92, 5.92, 12.08], [0.21, 7.92, 12.18], [-4.32, 3.14, 12.85], [-1.74, 4.24, 13.01], [-2.37, 6.17, 13.65], [-1.33, 1.45, 13.79], [1.33, 7.67, 14.05], [-2.8, 2.94, 14.19], [-3.43, 4.88, 14.82], [-0.85, 5.98, 14.99], [-0.21, 1.21, 15.62], [-1.25, 3.19, 15.76], [-3.92, 2.71, 16.02], [-4.96, 4.68, 16.16], [-4.32, 6.62, 16.8], [3.43, 7.72, 16.96], [-2.37, 2.96, 17.59], [-1.33, 4.93, 17.73], [-3.84, 4.45, 18.0], [-2.8, 6.43, 18.14], [1.74, 8.36, 18.77], [-0.85, 2.76, 18.93], [-0.21, 4.7, 19.57], [-1.25, 6.67, 19.71], [-3.92, 6.19, 19.97], [0.21, 8.17, 20.11], [-4.32, 3.4, 20.75], [-1.74, 4.5, 20.91], [-2.39, 6.43, 21.54], [-1.33, 1.72, 21.7], [1.32, 7.93, 21.96], [-2.8, 3.21, 22.06], [-3.49, 5.12, 22.7], [-0.91, 6.27, 22.98], [-0.17, 1.49, 23.53], [-1.21, 3.45, 23.64], [-3.87, 2.94, 23.94], [-4.98, 4.9, 24.11], [0.94, 6.97, 24.7], [-1.56, 1.35, 25.02], [-2.39, 3.3, 25.41], [-1.32, 5.09, 25.69], [-3.8, 4.71, 25.76], [-2.81, 6.55, 25.97], [-3.1, 2.04, 26.85], [-4.35, 10.76, 37.56], [-7.36, 10.2, 37.87], [-7.36, 10.2, 34.83], [-4.34, 10.76, 34.74], [-4.37, 10.75, 31.82], [-7.4, 10.18, 31.94], [-7.34, 10.12, 29.0], [-4.27, 10.9, 28.97], [-0.9, 8.53, 37.56], [-3.91, 7.97, 37.87], [-3.91, 7.96, 34.83], [-0.9, 8.52, 34.74], [-0.92, 8.52, 31.72], [-3.93, 7.98, 31.83], [-3.81, 8.18, 28.72], [-0.82, 8.49, 28.7], [2.55, 6.29, 37.56], [-0.47, 5.73, 37.87], [-0.46, 5.73, 34.83], [2.55, 6.29, 34.74], [2.54, 6.31, 31.81], [-0.46, 5.74, 31.91], [-0.51, 5.67, 29.05], [2.52, 6.24, 28.92], [-6.93, 7.41, 37.56], [-9.94, 6.85, 37.87], [-9.94, 6.85, 34.83], [-6.93, 7.41, 34.74], [-6.92, 7.41, 31.73], [-9.95, 6.87, 31.98], [-10.01, 6.89, 29.19], [-7.07, 7.23, 28.73], [-3.48, 5.18, 37.56], [-6.5, 4.62, 37.87], [-6.5, 4.61, 34.83], [-3.48, 5.17, 34.74], [-3.44, 5.21, 31.77], [-6.46, 4.62, 31.94], [-6.46, 4.52, 29.11], [-3.46, 5.29, 28.82], [-0.04, 2.94, 37.56], [-3.05, 2.38, 37.87], [-3.05, 2.38, 34.83], [-0.04, 2.94, 34.74], [-0.1, 2.94, 31.72], [-3.09, 2.4, 31.86], [-3.03, 2.37, 28.78], [-0.06, 2.92, 28.71]], "relaxed_positions_A": [[-5.58, 5.87, 6.93], [-0.17, 7.64, 7.87], [-1.22, 9.59, 7.84], [-3.94, 9.25, 8.05], [-5.08, 11.1, 8.25], [-9.37, 6.37, 8.89], [-1.67, 7.42, 9.1], [-2.43, 9.39, 9.54], [-6.49, 4.68, 9.74], [-3.84, 10.91, 10.08], [-7.96, 6.15, 10.29], [-3.46, 8.09, 10.82], [-0.88, 9.22, 11.01], [-5.39, 4.4, 11.66], [-6.41, 6.39, 11.81], [-9.09, 5.92, 12.08], [-4.96, 7.92, 12.18], [-4.32, 9.84, 12.85], [-1.74, 10.94, 13.01], [-7.54, 6.17, 13.65], [-1.33, 8.15, 13.79], [-3.84, 7.67, 14.05], [-2.8, 9.64, 14.19], [-3.43, 11.58, 14.82], [-6.02, 5.98, 14.99], [-0.21, 7.91, 15.62], [-1.25, 9.89, 15.76], [-3.92, 9.41, 16.02], [-4.96, 11.38, 16.16], [-9.49, 6.62, 16.8], [-1.74, 7.72, 16.96], [-2.37, 9.66, 17.59], [-6.5, 4.93, 17.73], [-3.84, 11.15, 18.0], [-7.97, 6.43, 18.14], [-3.43, 8.36, 18.77], [-0.85, 9.46, 18.93], [-5.38, 4.7, 19.57], [-6.42, 6.67, 19.71], [-9.09, 6.19, 19.97], [-4.96, 8.17, 20.11], [-4.32, 10.11, 20.75], [-6.91, 4.5, 20.91], [-7.55, 6.43, 21.55], [-1.35, 8.41, 21.68], [-3.86, 7.93, 21.96], [-2.81, 9.91, 22.09], [-3.45, 11.82, 22.7], [-6.15, 6.25, 23.03], [-0.23, 8.18, 23.52], [-1.28, 10.09, 23.7], [-3.88, 9.61, 23.98], [-4.94, 11.7, 24.11], [-4.29, 6.86, 24.65], [-1.65, 7.95, 25.02], [-2.51, 9.83, 25.53], [-6.48, 4.94, 25.75], [-3.78, 11.41, 25.78], [-7.77, 6.46, 25.91], [-3.46, 8.39, 26.76], [-5.58, 12.57, 6.93], [-5.34, 7.64, 7.87], [-6.39, 9.59, 7.84], [1.23, 2.55, 8.05], [0.09, 4.4, 8.25], [0.97, 6.37, 8.89], [-6.84, 7.42, 9.1], [-7.6, 9.39, 9.54], [-6.49, 11.38, 9.74], [1.33, 4.21, 10.08], [2.38, 6.15, 10.29], [-8.63, 8.09, 10.82], [-6.05, 9.22, 11.01], [-5.39, 11.1, 11.66], [3.93, 6.39, 11.81], [1.25, 5.92, 12.08], [0.21, 1.22, 12.18], [0.85, 3.14, 12.85], [-6.91, 10.94, 13.01], [2.8, 6.17, 13.65], [-6.5, 8.15, 13.79], [-9.01, 7.67, 14.05], [-7.97, 9.64, 14.19], [1.74, 4.88, 14.82], [4.32, 5.98, 14.99], [-5.38, 7.91, 15.62], [-6.42, 9.89, 15.76], [1.25, 2.71, 16.02], [0.21, 4.68, 16.16], [0.85, 6.62, 16.8], [-6.91, 7.72, 16.96], [-7.54, 9.66, 17.59], [-6.5, 11.63, 17.73], [1.33, 4.45, 18.0], [2.37, 6.43, 18.14], [-8.6, 8.36, 18.77], [-6.02, 9.46, 18.93], [-5.38, 11.4, 19.57], [3.92, 6.67, 19.71], [1.25, 6.19, 19.97], [0.21, 1.47, 20.11], [0.85, 3.4, 20.75], [3.43, 4.5, 20.91], [2.81, 6.44, 21.57], [-6.5, 8.4, 21.7], [-8.99, 7.95, 21.94], [2.37, 3.23, 22.08], [1.75, 5.15, 22.75], [4.37, 6.3, 22.87], [-5.42, 8.17, 23.56], [-6.34, 10.16, 23.62], [1.28, 2.99, 23.96], [0.2, 4.99, 24.16], [-9.36, 6.95, 24.72], [-6.86, 8.05, 25.06], [-7.51, 10.21, 25.39], [3.82, 5.34, 25.44], [1.39, 4.84, 25.84], [2.42, 6.73, 25.98], [-6.97, 9.84, 27.17], [-0.41, 5.87, 6.93], [-0.17, 0.94, 7.87], [-1.22, 2.89, 7.84], [1.23, 9.25, 8.05], [-5.08, 4.4, 8.25], [-4.2, 6.37, 8.89], [3.5, 7.42, 9.1], [-2.43, 2.69, 9.54], [-1.32, 4.68, 9.74], [-3.84, 4.21, 10.08], [-2.79, 6.15, 10.29], [1.71, 8.09, 10.82], [-0.88, 2.51, 11.01], [-0.22, 4.4, 11.66], [-1.24, 6.39, 11.81], [-3.92, 5.92, 12.08], [0.21, 7.92, 12.18], [-4.32, 3.14, 12.85], [-1.74, 4.24, 13.01], [-2.37, 6.17, 13.65], [-1.33, 1.45, 13.79], [1.33, 7.67, 14.05], [-2.8, 2.94, 14.19], [-3.43, 4.88, 14.82], [-0.85, 5.98, 14.99], [-0.21, 1.21, 15.62], [-1.25, 3.19, 15.76], [-3.92, 2.71, 16.02], [-4.96, 4.68, 16.16], [-4.32, 6.62, 16.8], [3.43, 7.72, 16.96], [-2.37, 2.96, 17.59], [-1.33, 4.93, 17.73], [-3.84, 4.45, 18.0], [-2.8, 6.43, 18.14], [1.74, 8.36, 18.77], [-0.85, 2.76, 18.93], [-0.21, 4.7, 19.57], [-1.25, 6.67, 19.71], [-3.92, 6.19, 19.97], [0.21, 8.17, 20.11], [-4.32, 3.4, 20.75], [-1.74, 4.5, 20.91], [-2.39, 6.43, 21.56], [-1.33, 1.73, 21.68], [1.33, 7.93, 21.95], [-2.79, 3.21, 22.07], [-3.49, 5.13, 22.7], [-0.89, 6.27, 22.95], [-0.16, 1.5, 23.52], [-1.22, 3.47, 23.63], [-3.88, 2.95, 23.93], [-4.99, 4.9, 24.11], [0.91, 6.98, 24.69], [-1.6, 1.35, 24.94], [-2.39, 3.31, 25.42], [-1.32, 5.11, 25.67], [-3.8, 4.71, 25.74], [-2.82, 6.55, 25.97], [-3.06, 2.02, 26.83], [-4.31, 10.77, 37.56], [-7.32, 10.21, 37.87], [-7.32, 10.2, 34.83], [-4.31, 10.76, 34.73], [-4.32, 10.74, 31.83], [-7.34, 10.19, 31.94], [-7.28, 10.09, 28.98], [-4.22, 10.89, 28.94], [-0.86, 8.53, 37.56], [-3.87, 7.97, 37.87], [-3.87, 7.97, 34.83], [-0.86, 8.53, 34.73], [-0.85, 8.53, 31.77], [-3.88, 7.97, 31.83], [-3.77, 8.15, 28.73], [-0.78, 8.48, 28.67], [2.59, 6.3, 37.56], [-0.43, 5.74, 37.87], [-0.43, 5.74, 34.83], [2.59, 6.3, 34.73], [2.57, 6.3, 31.83], [-0.42, 5.74, 31.85], [-0.43, 5.66, 29.0], [2.59, 6.21, 28.91], [-6.89, 7.42, 37.56], [-9.91, 6.86, 37.87], [-9.91, 6.85, 34.83], [-6.89, 7.41, 34.73], [-6.87, 7.41, 31.78], [-9.91, 6.85, 31.96], [-9.97, 6.87, 29.17], [-6.99, 7.23, 28.72], [-3.45, 5.18, 37.56], [-6.46, 4.62, 37.87], [-6.46, 4.62, 34.83], [-3.45, 5.18, 34.73], [-3.43, 5.2, 31.78], [-6.42, 4.62, 31.9], [-6.38, 4.52, 29.07], [-3.4, 5.26, 28.8], [0.0, 2.95, 37.56], [-3.01, 2.39, 37.87], [-3.01, 2.39, 34.83], [0.0, 2.95, 34.73], [-0.03, 2.93, 31.77], [-3.03, 2.4, 31.86], [-3.0, 2.34, 28.79], [-0.01, 2.9, 28.7]], "largest_force_eV_per_A": 0.027}, "notes_on_the_results": {"warnings": ["HfO₂'s bare levels, and so the dipole, are those of its partly filled plane, and may be far from a real surface's. So may the line-up, where the crystals hardly bond.", "The joined cell has rearranged, moving an atom of O in HfO₂ by 2.1 Å, and another search could end elsewhere.", "The crystals have begun to react or mix, and the values include that. These atoms have lost at least half of their shortest bonds to their own crystal, and are bonded to the other: 1 O of HfO₂ (from Hf to Sc)."]}, "run_times": ["structure search with the learned potential PET-MAD and D3 (228 atoms): 711 s on 16 vCPUs (AMD EPYC).", "r²SCAN+rVV10 potentials and edges of a bulk crystal in our DFT code (12 atoms): 13 s on 16 vCPUs (AMD EPYC).", "HSE06 band edges of a bulk crystal in our DFT code (12 atoms): 9 s on 16 vCPUs (AMD EPYC).", "r²SCAN+rVV10 relaxation of a slab in our DFT code, 3 runs (48 to 228 atoms): 39 to 1,121 s each on 16 vCPUs (Intel Xeon).", "r²SCAN+rVV10 single point of a slab in our DFT code (228 atoms): 746 s on 60 vCPUs (AMD EPYC).", "r²SCAN+rVV10 single point of a slab in our DFT code, 2 runs (48 to 180 atoms): 35 to 632 s each on 16 vCPUs (Intel Xeon)."]}